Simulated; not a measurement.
{"material": "Fm-3m Rh(111) on P6₃/mmc BaNiO₃(10-10)", "family": "metals on semiconductors and insulators", "design": {"substrate": "BaNiO3", "film": "Rh", "fit": 1}, "method": "One abrupt interface between two stoichiometric slabs in vacuum, at 0 K, with the film strained to the substrate. Indices are on the axes of each space group's standard setting. Each crystal was relaxed beforehand in r²SCAN+rVV10 in VASP. The learned potential PET-MAD ranked its faces and endings, and with D3 chose the arrangement, and but for magnetic metals and some other magnets set the film's thinning and inner displacements and each slab's far face, which DFT holds as they are. r²SCAN+rVV10 in our DFT code (PAW, 480 eV, dipole correction) relaxed up to 6 Å on each side of the interface, and the same atoms of each slab alone, for up to three pairs of endings. The values are those of the pair with the highest work of separation less the cost of its two cuts, which is the potential's less what the bare slabs gain in DFT. Band edges are those of the unstrained bulk crystals in HSE06, plus any spin–orbit shift from r²SCAN in VASP, lined up by the atoms' potentials in each slab's middle, and followed to the interface along any field there.", "check_against_measurements": {"summary": "The barriers were compared with published measurements on 249 pairs, whatever face was measured and with a pair's two barriers related by its measured gap, and were 0.45 eV off for electrons and 0.53 for holes (root mean square), with the largest misses on wide gaps. Their differences between two substrates under one metal beat predicting none, though for electrons only narrowly without the gaps of over 5 eV, but those between two metals on one substrate didn't: they were 0.44 eV off against 0.38, though 70% of those measured at 0.2 eV or more had the right sign. The works were compared with those of 62 pairs, mostly from liquid drops on ceramics or glass and then raised by 28% (the median by which the solid metals' calculated surface energies exceed their liquids' measured surface tensions), and were 0.76 J/m² too high on average, most of all on nitrides, SiC and diamond, and their differences were worse than predicting none (1.04 against 0.54 J/m²). The dipole is unchecked. Where two metals' barriers were calculated to differ by 0.65 eV or more, the measured difference was typically a third of that, so a ranking of metals is the calculation's, and may not hold in real contacts. The 25 electron barriers that were calculated at 0.6 eV or less, with 1.5 eV or more for holes, were 0.5 eV too low on average. About a fifth of the library was added after this comparison: most of its magnets, ordered alloys and semimetals, every crystal of over 24 atoms, and those with Pr, Nd or a noble gas. Eleven electron barriers with those metals, seven of them Cr's, were then 0.77 eV off, or 0.43 without Cr on BN, which was 2.2 eV too low. Three more were stopped unfinished.", "properties": {"electron barrier": {"bar": "missed, with an error in a change of substrate of 0.63 eV, against a bar of 0.40 and 1.31 for predicting no change", "least_change_taken_as_resolved": "0.65 eV"}, "hole barrier": {"bar": "missed, with an error in a change of substrate of 0.80 eV, against a bar of 0.40 and 1.71 for predicting no change", "least_change_taken_as_resolved": "0.8 eV"}}, "failed": {"a barrier's change between two metals on one substrate": "an error of 0.44 eV, against a bar of 0.40 and 0.38 for predicting no change", "work of separation": "an error in a change of 1.04 J/m², against a bar of 0.45 and 0.54 for predicting no change"}}, "known_limit": "Against measurements of liquid metals on crystals with a gap, this method's works of separation did worse than predicting no change. They are those of ideal, clean faces, and can be many times the measured ones, above all on diamond, SiC and nitrides.", "warnings": ["Nothing tests how far the two crystals would react in time, or whether this interface could be grown. Other faces, endings or oxygen contents can give very different values."], "caution": "Some of these results are doubtful; see the notes after them.", "substrate": {"formula": "BaNiO3", "space_group": "P6_3/mmc", "lattice_lengths_A": [5.616, 5.616, 4.764], "face": "(10-10)", "cells_in_the_ending": 1, "outer_planes_before_relaxing": "BaO, O₂ at 0.9 Å, Ni₂ at 1.6 Å, O₂ at 2.3 Å", "on_the_relaxed_bare_face": "each element's outermost atom lies at a depth of 0.0 Å for O, 0.0 Å for Ba and 1.4 Å for Ni", "hse06_gap_eV": 3.2, "r2scan_rvv10_gap_without_spin_orbit_coupling_eV": 1.62, "spin_orbit_coupling_included": true, "bare_ionisation_energy_eV": 5.3, "bare_electron_affinity_eV": 2.1}, "film": {"formula": "Rh", "space_group": "Fm-3m", "lattice_lengths_A": [3.795, 3.795, 3.795], "face": "(111)", "cells_in_the_ending": 1, "outer_planes_before_relaxing": "Rh, Rh at 2.2 Å", "note": "The lattice lengths are the unstrained crystal's, and the bare levels the strained film's.", "bare_work_function_eV": 5.12}, "fit": "4 cells of Rh(111) on 1 of BaNiO₃(10-10), with [1-21] along [0001], in 26.7 Å² and 74 atoms; the film is strained by +4.7% and +2.5% in the plane and −1.8% along its normal", "values": {"electron_barrier_eV": 0.46, "hole_barrier_eV": 2.74, "work_of_separation_J_per_m2": 1.04, "shortest_distance_across_A": 1.98, "interface_dipole_eV": 2.56}, "standard_errors": {"electron_barrier_eV": 0.2, "hole_barrier_eV": 0.2, "interface_dipole_eV": 0.2}, "definitions": {"electron_barrier_eV": "The substrate's conduction edge less the Fermi level.", "hole_barrier_eV": "The Fermi level less the substrate's valence edge.", "work_of_separation_J_per_m2": "The energy to part the interface into two relaxed slabs, with the film still strained.", "shortest_distance_across_A": "The shortest distance between an atom of the substrate and one of the film.", "interface_dipole_eV": "How far joining raises the film's levels against the substrate's, from where a common vacuum level puts them.", "standard_errors": "Rough allowances for tied endings, a field in a slab, charge in r²SCAN's bands or a semimetal's gap on the k-mesh. They aren't statistical, and leave out the method's own error."}, "search": ["the learned potential PET-MAD, with D3's dispersion, relaxed 32 placings, and has a work of separation of 1.30 J/m² for this one", "BaNiO₃ ends, before relaxing and in one cell of its face, in BaO, O₂ at 0.9 Å, Ni₂ at 1.6 Å, O₂ at 2.3 Å"], "other_endings": [], "bonding": "shortest distance across 1.98 Å (Rh–O, the film's atom first); contacts within 1.17 times their covalent radii and 0.7 Å of both atoms' shortest: Rh–O 11.2 per nm² at 1.98–2.24 Å, Rh–Ba 3.7 per nm² at 2.54 Å", "structure": {"cell_A": [[4.764, 0.0, 0.0], [0.0, 5.616, 0.0], [0.0, 0.0, 48.0]], "symbols": "Ba O O O Ni Ni O O O Ba Ba O O O Ni Ni O O O Ba Ba O O O Ni Ni O O O Ba Ba O O O Ni Ni O O O Ba Ba O O O Ni Ni O O O Ba Rh Rh Rh Rh Rh Rh Rh Rh Rh Rh Rh Rh Rh Rh Rh Rh Rh Rh Rh Rh Rh Rh Rh Rh", "substrate_atoms": 50, "positions_from_the_learned_potential_A": [[3.57, 2.81, 6.52], [3.57, 0.0, 6.51], [1.19, 4.34, 7.24], [1.19, 1.27, 7.24], [2.38, 0.0, 7.92], [0.01, 0.0, 7.92], [3.58, 1.26, 8.65], [3.58, 4.36, 8.65], [1.2, 0.0, 9.39], [1.19, 2.81, 9.63], [3.57, 5.62, 11.23], [3.57, 2.81, 11.4], [1.19, 1.56, 12.13], [1.19, 4.06, 12.13], [2.38, 2.81, 12.85], [0.0, 2.81, 12.85], [3.57, 4.06, 13.57], [3.57, 1.56, 13.57], [1.19, 2.81, 14.29], [1.19, 0.0, 14.47], [3.57, 2.81, 16.09], [3.57, 5.62, 16.27], [1.19, 4.37, 16.99], [1.19, 1.25, 16.99], [2.38, 5.62, 17.71], [0.0, 5.62, 17.71], [3.57, 1.25, 18.43], [3.57, 4.37, 18.43], [1.19, 5.62, 19.15], [1.19, 2.81, 19.33], [3.57, 5.62, 20.95], [3.57, 2.81, 21.13], [1.19, 1.56, 21.85], [1.19, 4.06, 21.85], [2.38, 2.81, 22.57], [0.0, 2.81, 22.57], [3.57, 4.06, 23.29], [3.57, 1.56, 23.29], [1.19, 2.81, 24.02], [1.18, 5.61, 24.18], [3.56, 2.81, 25.7], [3.53, 5.61, 26.16], [1.15, 4.41, 26.69], [1.16, 1.2, 26.69], [2.36, 5.61, 27.57], [4.71, 5.61, 27.57], [3.54, 1.25, 28.49], [3.54, 4.36, 28.5], [1.15, 0.0, 28.94], [1.16, 2.8, 28.55], [4.39, 5.61, 41.49], [0.41, 4.21, 39.41], [3.58, 4.22, 37.28], [4.33, 0.0, 35.15], [0.35, 4.3, 33.03], [3.52, 4.23, 30.69], [4.39, 2.81, 41.49], [0.41, 1.4, 39.41], [3.58, 1.41, 37.28], [4.37, 2.81, 35.13], [0.34, 1.32, 33.03], [3.52, 1.39, 30.69], [2.01, 1.4, 41.49], [2.79, 5.61, 39.41], [1.19, 0.0, 37.28], [1.99, 1.41, 35.1], [2.75, 0.0, 32.94], [1.13, 5.61, 30.89], [2.01, 4.21, 41.49], [2.79, 2.81, 39.41], [1.19, 2.81, 37.28], [1.99, 4.21, 35.1], [2.9, 2.81, 32.94], [1.1, 2.81, 31.15]], "relaxed_positions_A": [[3.57, 2.81, 6.52], [3.57, 0.0, 6.51], [1.19, 4.34, 7.24], [1.19, 1.27, 7.24], [2.38, 0.0, 7.92], [0.01, 0.0, 7.92], [3.58, 1.26, 8.65], [3.58, 4.36, 8.65], [1.2, 0.0, 9.39], [1.19, 2.81, 9.63], [3.57, 5.62, 11.23], [3.57, 2.81, 11.4], [1.19, 1.56, 12.13], [1.19, 4.06, 12.13], [2.38, 2.81, 12.85], [0.0, 2.81, 12.85], [3.57, 4.06, 13.57], [3.57, 1.56, 13.57], [1.19, 2.81, 14.29], [1.19, 0.0, 14.47], [3.57, 2.81, 16.09], [3.57, 5.62, 16.27], [1.19, 4.37, 16.99], [1.19, 1.25, 16.99], [2.38, 5.62, 17.71], [0.0, 5.62, 17.71], [3.57, 1.25, 18.43], [3.57, 4.37, 18.43], [1.19, 5.62, 19.15], [1.19, 2.81, 19.33], [3.57, 5.62, 20.95], [3.57, 2.81, 21.13], [1.19, 1.56, 21.85], [1.19, 4.06, 21.85], [2.38, 2.81, 22.57], [0.0, 2.81, 22.57], [3.57, 4.06, 23.29], [3.57, 1.56, 23.29], [1.19, 2.81, 24.02], [1.18, 5.62, 24.22], [3.56, 2.81, 25.75], [3.53, 5.62, 26.09], [1.15, 4.39, 26.66], [1.15, 1.22, 26.66], [2.36, 5.62, 27.53], [4.71, 5.62, 27.53], [3.54, 1.26, 28.45], [3.53, 4.36, 28.45], [1.15, 0.0, 28.9], [1.17, 2.81, 28.54], [4.39, 5.61, 41.47], [0.4, 4.21, 39.39], [3.57, 4.21, 37.27], [4.34, 0.0, 35.13], [0.34, 4.27, 33.0], [3.54, 4.24, 30.68], [4.39, 2.8, 41.47], [0.4, 1.4, 39.39], [3.57, 1.41, 37.27], [4.38, 2.81, 35.11], [0.34, 1.35, 33.0], [3.54, 1.38, 30.68], [2.01, 1.4, 41.47], [2.79, 5.61, 39.39], [1.19, 0.0, 37.27], [1.98, 1.42, 35.09], [2.76, 0.0, 32.94], [1.12, 5.62, 30.88], [2.01, 4.21, 41.47], [2.79, 2.8, 39.39], [1.19, 2.81, 37.27], [1.98, 4.2, 35.09], [2.86, 2.81, 32.92], [1.15, 2.81, 31.08]], "largest_force_eV_per_A": 0.056}, "notes_on_the_results": {"warnings": ["The Fermi level has reached r²SCAN's own conduction band, whose carriers hold it back, so the barriers are less sure. The edges are read just behind the relaxed atoms."]}, "run_times": ["structure search with the learned potential PET-MAD and D3 (74 atoms): 148 s on 16 vCPUs (AMD EPYC).", "r²SCAN+rVV10 potentials and edges of a bulk crystal in our DFT code (10 atoms): 5 s on 16 vCPUs (AMD EPYC).", "HSE06 band edges of a bulk crystal in our DFT code (10 atoms): 9 s on 16 vCPUs (AMD EPYC).", "r²SCAN+rVV10 relaxation of a slab in our DFT code, 3 runs (24 to 74 atoms): 16 to 354 s each on 16 vCPUs (AMD EPYC, Intel Xeon).", "r²SCAN+rVV10 single point of a slab in our DFT code, 3 runs (24 to 74 atoms): 32 to 253 s each on 16 vCPUs (AMD EPYC, Intel Xeon)."]}